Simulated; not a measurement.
{"property": "segregation of a dopant, solute or vacancy to a planar fault", "host": "Si", "host_structure": "diamond-cubic", "fault": "intrinsic stacking fault on (1 1 1)", "guest": "interstitial Ni, neutral", "series": ["Interstitials at the intrinsic stacking fault on (1 1 1) in diamond-cubic Si"], "definition": "A segregation energy is that of the cell with the guest at a site, less that with it at the reference, 10.9 Å from the fault's middle. A negative one means that the fault binds the guest. The record is for this charge alone, which needn't be the stable one.", "method": "r²SCAN in VASP 6.6.1, with plane waves and PAW, in a fixed periodic cell of 192 sites, in which the faults lie 25 Å apart and the guest 13.3 Å from its images. The learned potential PET-MAD, which knows no charge, relaxed 17 starts, in the empty spheres and bonds near the fault and far from it. r²SCAN relaxed every atom from 9 starts, among them the potential's lowest forms, shaken and without symmetry. It took the PAW files Si and Ni, and our own optimiser moved the atoms. Any Bader charges are critic2's, on VASP's grid, and any moments are within the PAW spheres. The plane waves had a cutoff of 350 eV, with Gaussian smearing of 0.01 eV, and energies are taken to zero width. The k-mesh was 2×2×1, shifted off Γ. Each final structure was run with and without spin, unless it had closed shells and a gap of over 0.4 eV, and the lower state kept. HSE06 and PBEsol repeated the main sites as single points on r²SCAN's structures, at 350 and 350 eV. The structures were scaled by 0.999 for PBEsol, which brings the pure host to that functional's own volume. HSE06 began from r²SCAN's spin, at the one k-point (¼, ¼, ¼) and with a coarser grid for the orbitals, and its energies add r²SCAN's change from those to its own mesh and grid. There is no spin–orbit coupling, and no vibration or temperature. Neighbours are listed out to 2.87 Å, or to 1.22 times the nearest one's distance if that is more. The clean fault's and the perfect crystal's values are from smaller cells, with their own meshes and cutoffs.", "known_errors": "No segregation energy has been checked against a measurement. Wider or longer cells moved ten guests' energies by 0.003 eV (3%) on average, and at most by 0.019. A search with about three times the starts, and harder shakes, changed one of 32 cases drawn at random by over 0.01 eV: an interstitial H, by 0.08. None of those guests had a lone pair. Any checks and tests that are quoted were made in another program, our DFT code, on like cells. On 33 cases in semiconductors, the two programs' segregation energies differed on average by 0.005 eV (2%) in r²SCAN and 0.004 (2%) in HSE06, and at most by 0.04 of 1.5 eV.", "segregation_energy_on_the_lowest_site_found_in_the_fault's_own_layers_eV": {"r2SCAN": -0.328, "HSE06": -0.257, "PBEsol": -0.361}, "agreement": "The methods agree on the sign. They span 0.104, or 33% of their mean size.", "sites": [{"height_ang": 0.0, "segregation_energy_eV": {"r2SCAN": -0.242}, "r2SCAN": {"neighbours_ang": "6 Si at 2.309", "bader_charge_e": -0.4, "gap_on_a_mesh_that_misses_the_band_edges_eV": 0.84}}, {"height_ang": -1.58, "segregation_energy_eV": {"r2SCAN": -0.328, "HSE06": -0.257, "PBEsol": -0.361}, "r2SCAN": {"neighbours_ang": "2 Si at 2.217, 5 Si at 2.478, 1 Si at 2.482", "bader_charge_e": -0.3, "gap_on_a_mesh_that_misses_the_band_edges_eV": 0.91}}, {"height_ang": -3.0, "segregation_energy_eV": {"r2SCAN": -0.107}, "r2SCAN": {"neighbours_ang": "3 Si at 2.293, 3 Si at 2.330", "bader_charge_e": -0.3, "gap_on_a_mesh_that_misses_the_band_edges_eV": 0.85}}, {"height_ang": -10.91, "role": "the reference", "stands_at_eV": 0.0, "r2SCAN": {"neighbours_ang": "3 Si at 2.290, 3 Si at 2.355", "bader_charge_e": -0.3, "gap_on_a_mesh_that_misses_the_band_edges_eV": 0.98}}], "relaxation_volume_at_the_reference_from_the_cell's_pressure_r2SCAN_ang3": 4.2, "clean_fault_r2SCAN": {"energy_mJ_per_m2": 55.2, "expansion_along_the_normal_ang": 0.042, "volume_for_each_site_ang3": 20.16}, "perfect_crystal_r2SCAN": {"space_group": "Fd-3m (227)", "unstrained_cell_to_which_the_indices_refer": {"a_ang": 5.44, "b_ang": 5.44, "c_ang": 5.44, "alpha": 90.0, "beta": 90.0, "gamma": 90.0}, "bulk_modulus_at_fixed_shape_and_sites_GPa": 98, "unstrained_gap_on_its_own_denser_mesh_eV": 0.78}, "structures_r2SCAN": {"about": "The atoms are those nearest the guest, in Å from it, with z along the fault's normal.", "cell_ang": [[11.54, -6.663, 0.0], [0.0, 13.325, 0.0], [0.0, 0.0, 25.168]], "at_a_height_of_-1.58_ang": ["Ni 0.000 0.000 0.000", "Si -0.003 -0.001 -2.216", "Si -0.004 -0.001 2.218", "Si 1.870 -1.081 1.208", "Si -0.002 2.162 1.208", "Si 1.870 -1.082 -1.214", "Si -1.875 -1.082 1.208", "Si -0.002 2.162 -1.214", "Si -1.875 -1.082 -1.214", "Si 3.827 0.000 1.965", "Si 1.915 3.315 -1.964", "Si 1.912 3.316 1.965", "Si 3.827 0.002 -1.964", "Si 1.910 -3.319 -1.964", "Si 1.912 -3.317 1.965", "Si -1.920 3.315 -1.964", "Si -1.918 3.316 1.964", "Si -1.915 -3.319 -1.964", "Si -1.917 -3.317 1.965", "Si -3.832 0.000 1.965", "Si -3.833 0.002 -1.963"], "at_the_reference": ["Ni 0.000 0.000 0.000", "Si -0.745 1.857 1.111", "Si 1.236 -1.574 1.111", "Si -0.745 -0.431 -2.124", "Si 1.235 0.713 1.872", "Si -0.707 1.833 -1.299", "Si 1.234 -1.530 -1.299", "Si -2.614 -1.509 1.066", "Si -2.652 0.710 1.874", "Si -0.711 -2.653 1.874", "Si -2.653 -1.532 -1.296", "Si 3.148 1.817 1.076", "Si 1.217 2.932 -2.076", "Si 3.148 -0.412 -2.076", "Si 3.129 1.806 -1.281"]}, "run_times": ["r²SCAN relaxation of the perfect crystal, in VASP (2 atoms): 40 s on 16 vCPUs (AMD EPYC).", "r²SCAN relaxation of a fault, with single points of it and of the perfect crystal, in VASP (16 atoms): 158 s on 32 vCPUs (AMD EPYC).", "a search of a guest's sites and forms on the learned potential PET-MAD (192 atoms): 124 s on 16 vCPUs (AMD EPYC).", "r²SCAN runs of the wide cell without a guest, in VASP, 2 runs (192 atoms): 405 to 1,831 s each on 32 vCPUs (AMD EPYC).", "r²SCAN relaxation and single point of a guest at one site, in VASP, 9 runs (193 atoms): 2,337 to 7,052 s each on 32 vCPUs (AMD EPYC, Intel Xeon).", "HSE06 single points on r²SCAN's structures, in VASP, 2 runs (193 atoms): 880 to 1,507 s each on 32 vCPUs (AMD EPYC, Intel Xeon).", "PBEsol search for the perfect crystal's volume, in VASP (2 atoms): 10 s on 16 vCPUs (Intel Xeon).", "PBEsol single points on r²SCAN's structures, in VASP, 2 runs (193 atoms): 338 to 720 s each on 32 vCPUs (AMD EPYC, Intel Xeon)."]}